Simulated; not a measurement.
{"property": "wetting of a surface by a metal: the energies of its first pseudomorphic layers", "metal": "V", "substrate": "Pt(100)", "series": ["Whole layers on Pt(100), by the metal", "Whole layers of V, by the substrate"], "slab": "The slab was cut from the bulk crystal, and its lowest 2 atoms are held. Its cell has 9 atoms.", "method": "Plane-wave PAW DFT, with a dipole correction, a 17×17 k-mesh and 0.15 eV of Gaussian smearing, from which the energies are extrapolated to none. r²SCAN+rVV10 (cutoff 570 eV) chose the structures. PBEsol (420 eV), rev-vdW-DF2 (420 eV) and RPBE (420 eV) relaxed those again wherever they give a value, with no wider search. Each of these has its own lattice constant. In the DFT code each final energy had a search for lower electronic states with collinear spins, which doesn't try every magnetic order. There is no spin–orbit, zero-point or thermal term, and no vibrations were calculated. The free atom is in each method's lowest state, which needn't be the real atom's.", "search": "Each layer has one atom in the face's smallest cell. It was relaxed from each deep hollow of the best stack so far. Each method then relaxed the best again from a shifted start with no symmetry, while the other places may be saddles. The buried layer began as the first, with its atom and the substrate's top one swapped. The face's smallest cell allows nothing with a longer period, such as a slightly denser or looser layer, a dislocation, a ripple, or an alloy or antiferromagnetic order within a layer, any of which could lie lower. The clean face is unreconstructed too, which favours wetting where the real one reconstructs.", "definitions": "A layer's energy is the best stack's with it less the best without it, for each atom, over the unstrained bulk metal. If the first is negative, a whole layer is lower than large islands on this bare surface, so the metal wets it in equilibrium. If it's positive, this pseudomorphic layer alone doesn't wet.", "known_errors": "This method missed our own mark against measurements. In r²SCAN+rVV10 the first layer's sign gave the observed growth in 29 of 35 pairs, and wrongly said 'wets' in 1 and 'does not wet' in 5, while guessing that metals alone are wetted gets 29. Most of the latter misses are cobalt's. Real growth needn't be in equilibrium, and no nitride or carbide was among those pairs. On twelve of their own faces, metals' layers, which should be zero, were within 0.04 eV of it (about 1% of their cohesive energies). The smallest cell can hold a layer that isn't stable. Growing a stack layer by layer can miss a lower one. ", "doubts": ["Some of these results are doubtful; see the notes after them."], "layers'_energies_over_the_bulk_metal_eV": {"layer 1": {"r²SCAN+rVV10": -0.56, "PBEsol": -0.1, "rev-vdW-DF2": -0.08, "RPBE": -0.15}, "layer 2": {"r²SCAN+rVV10": -0.04, "PBEsol": -0.2, "rev-vdW-DF2": -0.22, "RPBE": -0.11}, "layer 3": {"r²SCAN+rVV10": 0.19, "PBEsol": 0.01, "rev-vdW-DF2": -0.01, "RPBE": 0.04}}, "agreement_on_the_sign": {"layer 1": "all 4 methods agree", "layer 2": "too close to tell, as a value is within 0.04 eV of zero", "layer 3": "too close to tell, as a value is within 0.04 eV of zero"}, "first_layer's_change_of_the_surface_energy_J_per_m2": {"r²SCAN+rVV10": -1.16, "PBEsol": -0.21, "rev-vdW-DF2": -0.17, "RPBE": -0.29}, "first_layer's_binding_against_free_atoms_eV": {"r²SCAN+rVV10": 5.47, "PBEsol": 6.07, "rev-vdW-DF2": 5.65, "RPBE": 4.98}, "first_layer_buried_under_the_substrate's_top_layer_over_lying_on_it_eV": {"r²SCAN+rVV10": -1.45, "PBEsol": -1.8, "rev-vdW-DF2": -1.79, "RPBE": -1.69}, "free_atom's_unpaired_electrons": {"r²SCAN+rVV10": 5.0, "PBEsol": 5.0, "rev-vdW-DF2": 5.0, "RPBE": 5.0}, "bulk_metal_cohesive_energy_eV": {"r²SCAN+rVV10": 4.91, "PBEsol": 5.97, "rev-vdW-DF2": 5.56, "RPBE": 4.83}, "in_r²SCAN+rVV10": {"surface_cell_ang": [[2.776, 0.0], [0.0, 2.776]], "bulk_metal": "bcc, with a = 2.975 Å", "principal_strains_of_the_layers_percent": {"against its own bcc (100)": [-6.7, -6.7]}, "clean_slab": {"work_function_eV": 5.81}, "with 1 layer": {"neighbours_beneath_from_the_first_layer_up": ["4 Pt at 2.60 Å, and straight above Pt at a depth of 3.80 Å"], "bader_charges_from_the_first_layer_up_e": [0.77], "Hirshfeld_moments_from_the_first_layer_up_muB": [2.89], "top_layer's_d_band_centre_within_-10_to_8_eV_of_the_Fermi_level_eV": 0.57, "work_function_eV": 4.16, "atoms_ang": ["Pt 0.000 0.000 2.000", "Pt 1.388 1.388 3.963", "Pt 0.000 0.000 5.914", "Pt 1.388 1.388 7.878", "Pt 0.000 0.000 9.844", "Pt 1.388 1.388 11.804", "Pt 0.000 0.000 13.768", "Pt 1.388 1.388 15.745", "Pt 0.000 0.000 17.839", "V 1.388 1.388 19.546"]}, "with 2 layers": {"neighbours_beneath_from_the_first_layer_up": ["4 Pt at 2.63 Å, and straight above Pt at a depth of 3.83 Å", "4 V at 2.68 Å, and straight above Pt at a depth of 3.57 Å"], "Hirshfeld_moments_from_the_first_layer_up_muB": [0.99, -2.46], "top_layer's_d_band_centre_within_-10_to_8_eV_of_the_Fermi_level_eV": 0.68, "work_function_eV": 3.52, "atoms_ang": ["Pt 0.000 0.000 2.000", "Pt 1.388 1.388 3.963", "Pt 0.000 0.000 5.915", "Pt 1.388 1.388 7.879", "Pt 0.000 0.000 9.845", "Pt 1.387 1.387 11.805", "Pt -0.001 -0.001 13.767", "Pt 1.387 1.387 15.746", "Pt -0.001 -0.001 17.827", "V 1.387 1.387 19.576", "V 2.774 2.774 21.395"]}, "with 3 layers": {"neighbours_beneath_from_the_first_layer_up": ["4 Pt at 2.60 Å, and straight above Pt at a depth of 3.80 Å", "4 V at 2.55 Å, and straight above Pt at a depth of 3.33 Å", "4 V at 2.54 Å, and straight above V at a depth of 3.23 Å"], "bader_charges_from_the_first_layer_up_e": [0.56, 0.08, 0.03], "Hirshfeld_moments_from_the_first_layer_up_muB": [0.04, -0.69, 1.6], "top_layer's_d_band_centre_within_-10_to_8_eV_of_the_Fermi_level_eV": 0.73, "work_function_eV": 3.63, "atoms_ang": ["Pt 0.000 0.000 2.000", "Pt 1.388 1.388 3.963", "Pt 0.000 0.000 5.914", "Pt 1.388 1.388 7.879", "Pt 0.000 0.000 9.844", "Pt 1.388 1.388 11.806", "Pt 0.000 0.000 13.768", "Pt 1.387 1.387 15.740", "Pt -0.001 -0.001 17.831", "V 1.387 1.387 19.542", "V 2.775 2.775 21.162", "V 4.163 4.163 22.775"]}, "with the buried layer": {"top_atoms_ang": ["Pt 0.000 0.000 13.774", "Pt 1.388 1.388 15.847", "V 0.000 0.000 17.644", "Pt 1.388 1.388 19.354"]}}, "notes_on_the_results": {"doubts": ["The program questioned the state or energy of the buried layer in r²SCAN+rVV10 (unconfirmed_state), the free atom in PBEsol (fractionally_occupied_shell) and the free atom in rev-vdW-DF2 (fractionally_occupied_shell).", "With the stack of 2, a layer moved from r²SCAN+rVV10's structure by 0.5 Å in PBEsol, 0.5 Å in rev-vdW-DF2 and 0.3 Å in RPBE, so that energy is of another structure, which also affects any that is counted from it."]}, "run_times": ["r²SCAN+rVV10 relaxation of a bulk metal in the DFT code, 2 runs (1 atoms): 10 to 23 s each on 8 vCPUs (AMD EPYC).", "r²SCAN+rVV10 relaxation of a clean slab (9 atoms): 249 s on 16 vCPUs (AMD EPYC).", "r²SCAN+rVV10 relaxation of whole layers, with the search for lower states, in the DFT code, 9 runs (10 to 12 atoms): 1,025 to 3,610 s each on 8 vCPUs (AMD EPYC, Intel Xeon).", "r²SCAN+rVV10 relaxation of whole layers from a shifted start, with no symmetry, in the DFT code, 8 runs (10 to 12 atoms): 336 to 870 s each on 8 vCPUs (AMD EPYC).", "PBEsol relaxation of a bulk metal in the DFT code, 2 runs (1 atoms): 7 to 11 s each on 8 vCPUs (AMD EPYC).", "PBEsol relaxation of a clean slab (9 atoms): 7 s on 16 vCPUs (AMD EPYC).", "PBEsol relaxation of whole layers, with the search for lower states, in the DFT code, 4 runs (10 to 12 atoms): 114 to 429 s each on 8 vCPUs (AMD EPYC).", "PBEsol relaxation of whole layers from a shifted start, with no symmetry, in the DFT code, 4 runs (10 to 12 atoms): 79 to 185 s each on 8 vCPUs (AMD EPYC).", "rev-vdW-DF2 relaxation of a bulk metal in the DFT code, 2 runs (1 atoms): 9 to 11 s each on 8 vCPUs (AMD EPYC).", "rev-vdW-DF2 relaxation of a clean slab (9 atoms): 7 s on 16 vCPUs (AMD EPYC).", "rev-vdW-DF2 relaxation of whole layers, with the search for lower states, in the DFT code, 4 runs (10 to 12 atoms): 140 to 452 s each on 8 vCPUs (AMD EPYC).", "rev-vdW-DF2 relaxation of whole layers from a shifted start, with no symmetry, in the DFT code, 4 runs (10 to 12 atoms): 85 to 161 s each on 8 vCPUs (AMD EPYC).", "RPBE relaxation of a bulk metal in the DFT code, 2 runs (1 atoms): 8 to 10 s each on 8 vCPUs (AMD EPYC).", "RPBE relaxation of a clean slab (9 atoms): 8 s on 16 vCPUs (AMD EPYC).", "RPBE relaxation of whole layers, with the search for lower states, in the DFT code, 4 runs (10 to 12 atoms): 121 to 328 s each on 8 vCPUs (AMD EPYC).", "RPBE relaxation of whole layers from a shifted start, with no symmetry, in the DFT code, 4 runs (10 to 12 atoms): 70 to 579 s each on 8 vCPUs (AMD EPYC).", "r²SCAN+rVV10 single point of a clean slab, with the search for lower states, in the DFT code (9 atoms): 249 s on 16 vCPUs (AMD EPYC).", "r²SCAN+rVV10 states of a free atom in the DFT code (1 atoms): 83 s on 8 vCPUs (AMD EPYC).", "PBEsol single point of a clean slab, with the search for lower states, in the DFT code (9 atoms): 45 s on 16 vCPUs (AMD EPYC).", "PBEsol states of a free atom in the DFT code (1 atoms): 22 s on 8 vCPUs (AMD EPYC).", "rev-vdW-DF2 single point of a clean slab, with the search for lower states, in the DFT code (9 atoms): 49 s on 16 vCPUs (AMD EPYC).", "rev-vdW-DF2 states of a free atom in the DFT code (1 atoms): 48 s on 8 vCPUs (AMD EPYC).", "RPBE single point of a clean slab, with the search for lower states, in the DFT code (9 atoms): 49 s on 16 vCPUs (AMD EPYC).", "RPBE states of a free atom in the DFT code (1 atoms): 31 s on 8 vCPUs (AMD EPYC)."]}